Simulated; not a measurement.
{"formula": "BiCm3O3", "space_group": "C2/m", "property": "altermagnetism and spin splitting", "method": {"name": "r²SCAN", "program": "dft", "known_error": "Its classing of a given order agreed with a second analysis for all 137 antiferromagnets in our tests, so it is as sure as the calculated order and structure."}, "notes": ["The values leave out spin–orbit coupling.", "The remaining notes are on the crystal's structure and ground state.", "Nearly all the compounds of Cm from which the hull is built are copies of like elements' compounds, so a missing competing phase is likelier than usual.", "The ground state's band edges weren't searched for again with spin–orbit coupling, so its gap with that may be too wide. The ground state's two gaps alone don't show whether spin–orbit coupling has inverted the bands.", "With spin–orbit coupling a gap in r²SCAN is usually too narrow, unless the bands are inverted, so it needn't be nearer the real one than the gap without.", "r²SCAN can choose the wrong magnetic order, or give one to a crystal that really has none."], "caution": "The crystal's structure or ground state is in some doubt; see the notes after the results.", "structure": {"cell": {"a": 13.545, "b": 4.002, "c": 12.071, "beta": 118.85}, "sites": [["Bi", "4i", 0.1221, 0, 0.1809], ["Cm", "4i", 0.1521, 0, 0.7042], ["Cm", "4i", 0.371, 0, 0.5996], ["Cm", "4i", 0.3801, 0, 0.0586], ["O", "4i", 0.1593, 0, 0.511], ["O", "4i", 0.1903, 0, 0.9101], ["O", "4i", 0.437, 0, 0.2988]], "relaxed_in": "r²SCAN", "starting_structure": "a guess, made by putting other elements into another crystal's structure, with its cell estimated from like compounds, by learned potentials and a fit to DFT's volumes"}, "values": {"is_altermagnet": false, "largest_spin_moment_within_a_sphere_μB": 6.35}, "ground_state": {"method": "r²SCAN", "program": "dft", "energy_above_hull_meV_per_atom": 0, "magnetic_order": "antiferromagnetic"}, "notes_on_the_results": {"notes": ["In the calculated order, spins are opposed in half of the Cm2–Cm2 pairs at 3.60 Å and in half of the Cm1–Cm3 pairs at 3.69 Å. An element's sites are numbered as they come in the structure. The real crystal's pattern can be another.", "It isn't an altermagnet, since a translation takes one spin's atoms to the other's, which makes the two spins' bands the same at every k-point. None of the orders that were searched is one.", "The remaining notes are on the crystal's structure and ground state.", "In r²SCAN, a gap as narrow as this crystal's is often half the real one, or less."]}}